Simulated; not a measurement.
{"formula": "HfGeCl6", "space_group": "P-31c", "property": "effective masses", "method": {"name": "r²SCAN+rVV10 without spin–orbit coupling or phonons, as the bare bands' conductivity masses, averaged over each edge's carriers at 300 K", "program": "The DFT code and BoltzTraP2 26.3.1"}, "notes": ["A carrier's mass is the harmonic mean over directions.", "The distance to the next band is the least at one k-point, among the states within 0.1 eV of the edge.", "Coordinates of k are in the reciprocal axes of the conventional cell.", "The remaining notes are on the crystal's structure and ground state.", "The gap of a halide in r²SCAN+rVV10 is typically 25 to 35% too narrow, by our tests."], "caution": "Some of these results are doubtful; see the notes after them.", "values": {"electron_mass_mₑ": 14, "electron_masses_by_direction_mₑ": {"in the ab plane": 11, "along c": 35}, "electron_density_of_states_mass_mₑ": 25, "effective_density_of_conduction_states_at_300_K_per_cm3": 3.1e+21, "conduction_bottom_at": "near k = (0.36, −0.18, 0.39)", "distance_to_the_next_conduction_band_eV": 0.0, "hole_mass_mₑ": 3.2, "hole_masses_by_direction_mₑ": {"in the ab plane": 3.4, "along c": 2.8}, "hole_density_of_states_mass_mₑ": 9.0, "effective_density_of_valence_states_at_300_K_per_cm3": 6.8e+20, "valence_top_at": "near k = (0.13, 0.07, 0.08)", "distance_to_the_next_valence_band_eV": 0.0}, "structure": {"cell": {"a": 6.539, "c": 11.545}, "sites": [["Hf", "2c", "1/3", "2/3", 0.25], ["Ge", "2a", 0, 0, 0.25], ["Cl", "12i", 0.0299, 0.3551, 0.1279]], "relaxed_in": "r²SCAN+rVV10", "starting_structure": "a guess, made by putting other elements into another crystal's structure, and relaxing or resizing it with learned potentials"}, "ground_state": {"method": "r²SCAN+rVV10", "program": "dft", "energy_above_hull_meV_per_atom": 0, "magnetic_order": "none"}, "notes_on_the_results": {"on_the_method": {"known_error": "We have no test on bands as narrow as its electrons' and holes', whose masses depend strongly on the functional, and whose real carriers often hop as small polarons."}}, "run_times": {"this_property": ["r²SCAN+rVV10 single point with band energies, 5 runs (16 atoms, 32 k-points): from 6 s (bands at 24 k-points) to 57 s (bands at 320 k-points) on 16 vCPUs, summing to 2.1 min.", "r²SCAN+rVV10 single point with band energies (16 atoms, 32 k-points, bands at 2 k-points): 9 s on 4 vCPUs (Intel Xeon).", "BoltzTraP2, band interpolation and Boltzmann transport (16 atoms, 8 bands, 398 irreducible k-points): 4 s on 4 vCPUs (Intel Xeon).", "Together these used 34 vCPU-minutes."]}}